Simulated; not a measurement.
{"series": "Adsorption of HCl on monoclinic HfO₂(001)", "what_changes": "how the surface is ended", "about": "These values are gathered from the members' own records, and the series may have further members that aren't given here. A pair of members is compared in the methods that have both. The methods disagree on it if two put it in opposite orders, each by more than any stated margin, and it's otherwise too close to tell if one is within that margin. Signs are counted likewise. A percentage is null where the mean size is within the margin. Agreement between methods doesn't show that they're right.", "quantities": [{"quantity": "adsorption energy, in eV", "methods_and_checks": ["Plane-wave PAW DFT, with one adsorbate in a periodic slab's cell. A learned potential proposed the poses, r²SCAN+rVV10 relaxed the best, and the other functionals took its lowest structure, which they relaxed again on metals and left as it was elsewhere, so another form may be lower in them. Each value is for the lowest structure found in which the adsorbate stays whole, counted from the clean slab and the free adsorbate, and is negative for binding. A member that reacted in every start, or in effect in its lowest structure, is missing. Reactions weren't searched for and no barrier was calculated, so a member with no remark on a lower product may be only metastable too. Members can also differ in their cell, as each one's coverage shows, and unlike surfaces in their slab's thickness and in how fully they're ended."], "members": [{"member": "aminated monoclinic HfO₂(001), with 3.8 bridging NH₂ and 3.8 bridging OH per nm²", "note": "0.9 per nm²; hydrogen-bonded; counted from a metastable form of the clean slab; the search also met a lower product of a reaction, at -1.46 eV in r²SCAN+rVV10; its class is unchecked against measurements", "r²SCAN+rVV10": -0.34, "rev-vdW-DF2": -0.3, "RPBE-D3": -0.37, "HSE06-D3": -0.37, "ωB97M-V": -0.26}, {"member": "hydroxylated monoclinic HfO₂(001), with 7.6 bridging OH per nm²", "note": "0.9 per nm²; hydrogen-bonded; the search also met a lower product of a reaction, at -1.60 eV in r²SCAN+rVV10; its class is unchecked against measurements", "r²SCAN+rVV10": -0.4, "rev-vdW-DF2": -0.34, "RPBE-D3": -0.33, "HSE06-D3": -0.4, "ωB97M-V": -0.31}], "agreement": {"margin": 0.05, "all methods": {"on_each_member's_sign": {"agree": 2, "disagree": 0}, "on_each_pair's_order": {"agree": 0, "disagree": 0, "too_close_to_tell": 1}}, "rev-vdW-DF2 against r²SCAN+rVV10": {"on_each_member's_sign": {"agree": 2, "disagree": 0}, "on_each_pair's_order": {"agree": 0, "disagree": 0, "too_close_to_tell": 1}, "mean_difference": 0.05, "mean_absolute_difference_as_percent_of_the_mean_size": 13.5, "mean_absolute_difference_in_changes_between_members_as_percent_of_their_mean_size": 33.3}, "RPBE-D3 against r²SCAN+rVV10": {"on_each_member's_sign": {"agree": 2, "disagree": 0}, "on_each_pair's_order": {"agree": 0, "disagree": 0, "too_close_to_tell": 1}, "mean_difference": 0.02, "mean_absolute_difference_as_percent_of_the_mean_size": 13.5, "mean_absolute_difference_in_changes_between_members_as_percent_of_their_mean_size": 166.7}, "HSE06-D3 against r²SCAN+rVV10": {"on_each_member's_sign": {"agree": 2, "disagree": 0}, "on_each_pair's_order": {"agree": 0, "disagree": 0, "too_close_to_tell": 1}, "mean_difference": -0.015, "mean_absolute_difference_as_percent_of_the_mean_size": 4.1, "mean_absolute_difference_in_changes_between_members_as_percent_of_their_mean_size": 50.0}, "ωB97M-V against r²SCAN+rVV10": {"on_each_member's_sign": {"agree": 2, "disagree": 0}, "on_each_pair's_order": {"agree": 0, "disagree": 0, "too_close_to_tell": 1}, "mean_difference": 0.085, "mean_absolute_difference_as_percent_of_the_mean_size": 23.0, "mean_absolute_difference_in_changes_between_members_as_percent_of_their_mean_size": 16.7}}}]}